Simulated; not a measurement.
{"series": "Adsorption of fluorinating gases on hydroxylated monoclinic HfO₂(001), with 7.6 bridging OH per nm²", "what_changes": "the gas", "about": "These values are gathered from the members' own records, and the series may have further members that aren't given here. A pair of members is compared in the methods that have both. The methods disagree on it if two put it in opposite orders, each by more than any stated margin, and it's otherwise too close to tell if one is within that margin. Signs are counted likewise. A percentage is null where the mean size is within the margin. Agreement between methods doesn't show that they're right.", "quantities": [{"quantity": "adsorption energy, in eV", "methods_and_checks": ["Plane-wave PAW DFT, with one adsorbate in a periodic slab's cell. A learned potential proposed the poses, r²SCAN+rVV10 relaxed the best, and the other functionals took its lowest structure, which they relaxed again on metals and left as it was elsewhere, so another form may be lower in them. Each value is for the lowest structure found in which the adsorbate stays whole, counted from the clean slab and the free adsorbate, and is negative for binding. A member that reacted in every start, or in effect in its lowest structure, is missing. Reactions weren't searched for and no barrier was calculated, so a member with no remark on a lower product may be only metastable too. Members can also differ in their cell, as each one's coverage shows, and unlike surfaces in their slab's thickness and in how fully they're ended."], "members": [{"member": "HF", "note": "0.9 per nm²; F bonded to the surface's Hf at 2.42 Å, hydrogen-bonded; the search also met a lower product of a reaction, at -1.67 eV in r²SCAN+rVV10; its class is unchecked against measurements", "r²SCAN+rVV10": -0.79, "rev-vdW-DF2": -0.68, "RPBE-D3": -0.55, "HSE06-D3": -0.64, "ωB97M-V": -0.7}, {"member": "F2", "note": "0.9 per nm²; no bond to the surface; the search also met a lower product of a reaction, at -4.22 eV in r²SCAN+rVV10; its class is unchecked against measurements", "r²SCAN+rVV10": -0.22, "rev-vdW-DF2": -0.24, "RPBE-D3": -0.2, "HSE06-D3": 0.0, "ωB97M-V": 0.02}, {"member": "NF3", "note": "0.9 per nm²; N bonded to the surface's Hf at 2.81 Å, hydrogen-bonded; the search also met a lower product of a reaction, at -5.73 eV in r²SCAN+rVV10; its class is unchecked against measurements", "r²SCAN+rVV10": -0.41, "rev-vdW-DF2": -0.23, "RPBE-D3": -0.1, "HSE06-D3": -0.25, "ωB97M-V": -0.38}, {"member": "SF6", "note": "0.9 per nm²; F partly bonded to the surface's Hf at 2.93 Å; its class is unchecked against measurements", "r²SCAN+rVV10": -0.37, "rev-vdW-DF2": -0.23, "RPBE-D3": -0.24, "HSE06-D3": -0.32, "ωB97M-V": -0.36}, {"member": "ClF3", "note": "0.9 per nm²; F bonded to the surface's Hf at 2.13 Å, with 1 Cl–F bond much stretched; the search also met a lower product of a reaction, at -2.69 eV in r²SCAN+rVV10; its class is unchecked against measurements; its own record has a doubt", "r²SCAN+rVV10": -1.23, "rev-vdW-DF2": -1.14, "RPBE-D3": -0.93, "HSE06-D3": -0.96, "ωB97M-V": -0.92}, {"member": "XeF2", "note": "0.9 per nm²; F bonded to the surface's Hf at 2.35 Å; the search also met a lower product of a reaction, at -1.86 eV in r²SCAN+rVV10; its class is unchecked against measurements", "r²SCAN+rVV10": -0.81, "rev-vdW-DF2": -0.63, "RPBE-D3": -0.52, "HSE06-D3": -0.72, "ωB97M-V": -0.83}], "agreement": {"margin": 0.05, "all methods": {"on_each_member's_sign": {"agree": 5, "disagree": 0, "too_close_to_tell": 1}, "on_each_pair's_order": {"agree": 11, "disagree": 1, "too_close_to_tell": 3}}, "rev-vdW-DF2 against r²SCAN+rVV10": {"on_each_member's_sign": {"agree": 6, "disagree": 0}, "on_each_pair's_order": {"agree": 11, "disagree": 0, "too_close_to_tell": 4}, "mean_difference": 0.113, "mean_absolute_difference_as_percent_of_the_mean_size": 18.8, "mean_absolute_difference_in_changes_between_members_as_percent_of_their_mean_size": 19.3}, "RPBE-D3 against r²SCAN+rVV10": {"on_each_member's_sign": {"agree": 6, "disagree": 0}, "on_each_pair's_order": {"agree": 11, "disagree": 1, "too_close_to_tell": 3}, "mean_difference": 0.215, "mean_absolute_difference_as_percent_of_the_mean_size": 33.7, "mean_absolute_difference_in_changes_between_members_as_percent_of_their_mean_size": 29.8}, "HSE06-D3 against r²SCAN+rVV10": {"on_each_member's_sign": {"agree": 5, "disagree": 0, "too_close_to_tell": 1}, "on_each_pair's_order": {"agree": 13, "disagree": 0, "too_close_to_tell": 2}, "mean_difference": 0.157, "mean_absolute_difference_as_percent_of_the_mean_size": 24.5, "mean_absolute_difference_in_changes_between_members_as_percent_of_their_mean_size": 22.2}, "ωB97M-V against r²SCAN+rVV10": {"on_each_member's_sign": {"agree": 5, "disagree": 0, "too_close_to_tell": 1}, "on_each_pair's_order": {"agree": 13, "disagree": 0, "too_close_to_tell": 2}, "mean_difference": 0.11, "mean_absolute_difference_as_percent_of_the_mean_size": 18.3, "mean_absolute_difference_in_changes_between_members_as_percent_of_their_mean_size": 35.6}}}]}